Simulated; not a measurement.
{"formula": "Hf3Se4", "space_group": "C2/m", "property": "Bader charges", "method": {"name": "r²SCAN, with Bader's analysis of the density", "program": "our DFT code", "known_error": "In our tests on over 100 crystals, our DFT code's and VASP's mean charges of an element differed by 0.01 e in the median, and by about 0.3 e at most, in perchlorates, where our DFT code's match a calculation with all the electrons."}, "notes": ["Sites are numbered by element in the order of the structure's list, and are given only where an element's atoms differ by 0.05 e or more.", "A Bader charge is not an oxidation state: in a salt it's usually smaller, and in an alloy it also counts how the atoms share the space.", "Our own script averages the atoms' charges, and gives any maximum of the density on a bond between two like atoms of a non-metal or metalloid to those atoms.", "Electrons between the atoms, as in an electride, count as an atom's unless the density has a maximum there.", "The values leave out spin–orbit coupling."], "caution": "The crystal's structure or ground state is in some doubt; see the notes after the results.", "values": {"mean_charges_e": {"Hf": 1.64, "Se": -1.23}, "charges_of_unlike_sites_e": {"Hf1": 1.75, "Hf2": 1.58}, "mean_basin_volumes_Å3": {"Hf": 14.7, "Se": 27.4}}, "structure": {"cell": {"a": 14.399, "b": 3.634, "c": 6.675, "beta": 118.41}, "sites": [["Hf", "2a", 0, 0, 0], ["Hf", "4i", 0.2539, 0, 0.2029], ["Se", "4i", 0.1049, 0, 0.7653], ["Se", "4i", 0.3637, 0, 0.696]], "relaxed_in": "r²SCAN", "starting_structure": "a guess, made by putting other elements into another crystal's structure, and relaxing or resizing it with learned potentials"}, "ground_state": {"method": "r²SCAN", "program": "our DFT code", "energy_above_hull_meV_per_atom": 76, "magnetic_order": "none"}, "notes_on_the_results": {"notes": ["The remaining notes are on the crystal's structure and ground state.", "Another structure of this formula, one built by analogy with a form of Ti₃Se₄, in space group P6_3/m, lies 34 meV per atom below the crystal."]}, "run_times": {"this_property": ["Our DFT code, r²SCAN single point with Bader charges (7 atoms, 648 k-points): 16 s on 16 vCPUs (AMD EPYC)."]}}